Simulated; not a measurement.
{"property": "how strain changes a point defect's energies", "host": "wurtzite GaN", "formula": "GaN", "defect": "Au on a site of Ga", "symbol": "Au_Ga", "method": "Plane-wave PAW DFT, in a supercell of 300 sites with one k-point at Γ, Gaussian smearing of 0.01 eV and no symmetry, at 0 K and without vibrations, dispersion or spin–orbit coupling. Each charge starts from its own lowest site, structure and spin, which a search of many sites, rebonded shapes and random moves had found in r²SCAN and HSE06, without strain. HSE06 relaxed the atoms to 0.005 eV/Å without strain, and to 0.01 at each strain of the series. DD-r²SCAN and r²SCAN each moved the atoms again, without strain. Each method has its own lattice and elastic constants, and its cutoff's middle is 510 eV in HSE06, 570 eV in DD-r²SCAN and 570 eV in r²SCAN. DD-r²SCAN is a dielectric-dependent global hybrid on r²SCAN, whose 18.4% of exact exchange is the inverse of r²SCAN's optical permittivity. G₀W₀ gives only the slope of the host's gap, on r²SCAN's orbitals and lattice and among 6×6×2 k-points, and warned that its gap or screening isn't converged. Each relaxed cell was searched for lower electronic states, with an open shell's net spin held. A strained one starts from the unstrained structure and magnetic order, so another form may come lower under strain. Dipoles come from the stress less the perfect supercell's, averaged over the defect's own symmetry. Charged formation energies have Kumagai and Oba's correction, with r²SCAN's static permittivity and its slope in the strain. Their dipoles take the band edge's own slope, in place of the program's estimated offset.", "known_error": "Against measurements, and as a share of their mean size, HSE06 missed the volumes of 12 dopants in Si, Ge, GaAs and diamond by 20% on average, the pressure shifts of 16 levels in Si, Ge, GaAs and InP by 19%, and the traceless dipoles of 6 defects in Si and diamond by 26%, with every clear sign right. Most of those levels' shifts are largely the band's own. No other host was checked, and so no oxide or nitride.", "definitions": "Strain and stress are positive in tension. The conventional cell's a lies along x and its b in the plane of x and y, and tensors are listed as xx, yy, zz, yz, xz and xy. The elastic dipole is minus the formation energy's slope in the strain, with the atoms' chemical potentials fixed. The relaxation volume is that energy's slope in the pressure, where 1 Å³ is 6.24 meV/GPa. It's the crystal's change of volume at a fixed number of sites. An atom's listed neighbours are only its nearest, and may leave out bonds that are over about a tenth longer. A charged defect's values depend on where its electrons go, and have the Fermi level tied to the valence band's top unless they name the conduction band. Where a strain splits either edge, dipoles and slopes take its mean, while the series takes the highest valence state and the lowest conduction one. Under biaxial strain the crystal is a film on the named plane with a free face, and under uniaxial stress a bar along the named direction with free sides, both by linear elasticity. Slopes are for the printed orientation under each equivalent plane or direction. The series takes at each sign the one that lowers the energy most, as if the defect could turn. Each charge is oriented and turned by itself, so the difference of two charges' printed slopes needn't be a level's. The values hold only for the printed form and its copies under the host's symmetry. Any form on an unlike site or along an unlike bond (basal instead of along c, or the reverse) wasn't strained, though it can lie close in energy and have slopes of the other sign.", "notes": ["By the search it can also take the charge -2, at which it wasn't strained.", "At a biaxial strain of -2% in HSE06, the charge 0 may have changed its form, as an atom moved 0.30 Å, its spin moved and its energy is 185 meV lower than the stresses account for.", "At a biaxial strain of -2% in HSE06, the charge -1 may have changed its form, as an atom moved 0.26 Å and its energy is 154 meV lower than the stresses account for.", "At some strains the program doubted the state or energy of the charge -1 (changed_orbitals)."], "host_crystal": {"space_group": "P6_3mc", "a_b_c_Å": {"HSE06": [3.185, 3.185, 5.178], "DD-r²SCAN": [3.171, 3.171, 5.157], "r²SCAN": [3.184, 3.184, 5.184]}, "volume_per_atom_Å3": {"HSE06": 11.37, "DD-r²SCAN": 11.23, "r²SCAN": 11.38}, "bulk_modulus_GPa": {"HSE06": 199, "DD-r²SCAN": 209, "r²SCAN": 196}, "elastic_constants_in_HSE06_GPa": {"C11": 368, "C12": 134, "C13": 96, "C33": 402, "C44": 101, "C66": 117}, "band_gap_eV": {"HSE06": 3.22, "DD-r²SCAN": 3.81, "r²SCAN": 2.37}, "gap_under_pressure_meV_per_GPa": {"HSE06": 38.6, "DD-r²SCAN": 37.6, "r²SCAN": 35.7, "G₀W₀": 46.2}, "dipole_to_add_per_unit_charge_for_the_conduction_band_in_HSE06_eV": [5.9, 5.9, 11.2, 0.0, 0.0, 0.0]}, "states": [{"charge": 1, "net_spin_μB": 3, "structure_in_HSE06": {"point_group_within_0.04_Å": "3m", "in_words": "One Au has 4 N at 2.12 Å, and lies on a site of Ga, which in the perfect crystal has 4 neighbours at a mean 1.95 Å. The largest moments, in μB, are 0.84 on Au, 0.40 on N, 0.40 on N and 0.40 on N.", "nearest_atoms_Å": ["Au 0.00 0.00 0.00", "N 0.00 0.00 2.12", "N 1.74 -1.00 -0.69", "N 0.00 2.00 -0.69", "N -1.74 -1.00 -0.69"]}, "Bader_charges_and_volumes_in_HSE06": "Au +0.71 e and 17.8 Å³; the perfect host's Ga +1.69 e and 9.1 Å³; the perfect host's N -1.69 e and 13.7 Å³", "elastic_dipole_eV": {"HSE06": [10.3, 10.3, 8.5, 0.0, 0.0, 0.0], "DD-r²SCAN": [11.0, 11.0, 9.1, 0.0, 0.0, 0.0], "r²SCAN": [10.5, 10.5, 8.6, 0.0, 0.0, 0.0]}, "relaxation_volume_Å3": {"HSE06": 7.8, "DD-r²SCAN": 7.9, "r²SCAN": 8.0}, "relaxation_volume_with_the_Fermi_level_at_the_conduction_band_Å3": {"HSE06": 14.0, "DD-r²SCAN": 14.0, "r²SCAN": 13.8}, "slopes_of_the_formation_energy": {"meV_per_%_of_biaxial_strain": {"(0 0 1)": {"HSE06": -166, "DD-r²SCAN": -176, "r²SCAN": -169}}, "meV_per_%_of_strain_under_uniaxial_stress": {"[1 0 0], [1 1 0], [0 1 0]": {"HSE06": -56, "DD-r²SCAN": -59, "r²SCAN": -57}}}}, {"charge": 0, "net_spin_μB": 2, "structure_in_HSE06": {"point_group_within_0.04_Å": "m", "in_words": "One Au has 4 N at 2.12 to 2.21 Å, and lies 0.16 Å from a site of Ga, which in the perfect crystal has 4 neighbours at a mean 1.95 Å. The largest moments, in μB, are 0.64 on Au, 0.37 on N, 0.35 on N and 0.14 on N.", "nearest_atoms_Å": ["Au 0.00 0.00 0.00", "N 1.66 -1.16 -0.61", "N -0.18 2.02 -0.61", "N -0.12 -0.06 2.18", "N -1.84 -1.06 -0.61"]}, "Bader_charges_and_volumes_in_HSE06": "Au +0.59 e and 18.3 Å³", "elastic_dipole_eV": {"HSE06": [8.7, 12.5, 7.3, 0.1, 0.1, -3.4], "DD-r²SCAN": [9.2, 13.3, 7.8, 0.0, 0.1, -3.5], "r²SCAN": [8.8, 12.6, 7.6, 0.1, 0.1, -3.3]}, "relaxation_volume_Å3": {"HSE06": 7.7, "DD-r²SCAN": 7.7, "r²SCAN": 7.9}, "slopes_of_the_formation_energy": {"meV_per_%_of_biaxial_strain": {"(0 0 1)": {"HSE06": -177, "DD-r²SCAN": -187, "r²SCAN": -178}}, "meV_per_%_of_strain_under_uniaxial_stress": {"[1 0 0], [1 1 0]": {"HSE06": -35, "DD-r²SCAN": -36, "r²SCAN": -35}, "[0 1 0]": {"HSE06": -111, "DD-r²SCAN": -117, "r²SCAN": -110}}}}, {"charge": -1, "net_spin_μB": 1, "structure_in_HSE06": {"point_group_within_0.04_Å": "3m", "in_words": "One Au has 4 N at 2.15 to 2.22 Å, and lies on a site of Ga, which in the perfect crystal has 4 neighbours at a mean 1.95 Å. The largest moments, in μB, are 0.42 on Au and 0.27 on N.", "nearest_atoms_Å": ["Au 0.00 0.00 0.00", "N 0.00 0.00 2.15", "N 1.83 -1.05 -0.69", "N 0.00 2.11 -0.69", "N -1.82 -1.05 -0.69"]}, "Bader_charges_and_volumes_in_HSE06": "Au +0.45 e and 19.0 Å³", "elastic_dipole_eV": {"HSE06": [11.3, 11.3, 9.3, 0.0, 0.0, 0.0], "DD-r²SCAN": [11.9, 11.9, 9.9, 0.0, 0.0, 0.0], "r²SCAN": [11.1, 11.1, 9.4, 0.0, 0.0, 0.0]}, "relaxation_volume_Å3": {"HSE06": 8.6, "DD-r²SCAN": 8.6, "r²SCAN": 8.6}, "relaxation_volume_with_the_Fermi_level_at_the_conduction_band_Å3": {"HSE06": 2.4, "DD-r²SCAN": 2.6, "r²SCAN": 2.9}, "slopes_of_the_formation_energy": {"meV_per_%_of_biaxial_strain": {"(0 0 1)": {"HSE06": -182, "DD-r²SCAN": -190, "r²SCAN": -178}}, "meV_per_%_of_strain_under_uniaxial_stress": {"[1 0 0], [1 1 0], [0 1 0]": {"HSE06": -62, "DD-r²SCAN": -64, "r²SCAN": -60}}}}], "levels": [{"transition": "(+1/0)", "above_the_valence_band_eV": {"HSE06": 0.87, "DD-r²SCAN": 1.12, "r²SCAN": 0.52}, "growth_of_its_distance_from_the_valence_band_meV_per_GPa": {"HSE06": -1, "DD-r²SCAN": -1, "r²SCAN": -1}, "growth_of_its_distance_from_the_conduction_band_meV_per_GPa": {"HSE06": 40, "DD-r²SCAN": 39, "r²SCAN": 37}}, {"transition": "(0/-1)", "above_the_valence_band_eV": {"HSE06": 1.57, "DD-r²SCAN": 1.84, "r²SCAN": 1.19}, "growth_of_its_distance_from_the_valence_band_meV_per_GPa": {"HSE06": 6, "DD-r²SCAN": 5, "r²SCAN": 5}, "growth_of_its_distance_from_the_conduction_band_meV_per_GPa": {"HSE06": 33, "DD-r²SCAN": 32, "r²SCAN": 31}}], "agreement_of_the_methods": "Each of the defect's volumes and slopes has 3 methods. Of the 15 that aren't close to zero, they agree on every sign, and their range is a median 5% of the largest size. They agree on the order of the charges' volumes.", "series_in_HSE06": {"hydrostatic_pressure": {"volume_change_%": [-1.5, 0.0, 1.5], "pressure_GPa": [3.09, 0.0, -2.88], "band_gap_eV": [3.341, 3.225, 3.11], "charge_+1": {"change_in_formation_energy_meV": [148, 0, -143], "the_same_at_the_conduction_band_meV": [264, 0, -258], "mean_distance_from_Au_to_its_4_nearest_N_Å": [2.111, 2.122, 2.133]}, "charge_0": {"change_in_formation_energy_meV": [144, 0, -141], "mean_distance_from_Au_to_its_4_nearest_N_Å": [2.146, 2.157, 2.169]}, "charge_-1": {"change_in_formation_energy_meV": [161, 0, -158], "mean_distance_from_Au_to_its_4_nearest_N_Å": [2.189, 2.2, 2.211]}, "(+1/0)_above_the_valence_band_eV": [0.87, 0.873, 0.876], "(0/-1)_above_the_valence_band_eV": [1.588, 1.572, 1.555]}, "biaxial_strain_on_(0 0 1)": {"strain_%": [-2.0, -1.0, 0.0, 1.0, 2.0], "stress_GPa": [-9.77, -4.71, 0.0, 4.37, 8.4], "volume_change_per_unit_strain": 1.52, "band_gap_eV": [3.321, 3.282, 3.225, 3.094, 2.944], "rise_of_the_valence_top_beyond_its_mean_slope_meV": [15, 4, 0, 62, 137], "charge_+1": {"change_in_formation_energy_meV": [334, 167, 0, -107, -204], "the_same_at_the_conduction_band_meV": [430, 224, 0, -238, -485], "mean_distance_from_Au_to_its_4_nearest_N_Å": [2.1, 2.111, 2.122, 2.134, 2.146]}, "charge_0": {"change_in_formation_energy_meV": [97, 177, 0, -177, -354], "mean_distance_from_Au_to_its_4_nearest_N_Å": [2.133, 2.145, 2.157, 2.171, 2.185]}, "charge_-1": {"change_in_formation_energy_meV": [128, 176, 0, -244, -501], "mean_distance_from_Au_to_its_4_nearest_N_Å": [2.179, 2.188, 2.2, 2.212, 2.225]}, "(+1/0)_above_the_valence_band_eV": [0.636, 0.883, 0.873, 0.803, 0.724], "(0/-1)_above_the_valence_band_eV": [1.602, 1.571, 1.572, 1.505, 1.425]}, "uniaxial_stress_along_[1 0 0]_unless_another_is_named": {"strain_%": [-1.0, 0.0, 1.0], "stress_GPa": [-3.15, 0.0, 3.02], "volume_change_per_unit_strain": 0.52, "band_gap_eV": [3.206, 3.225, 3.166], "rise_of_the_valence_top_beyond_its_mean_slope_meV": [39, 0, 36], "charge_+1": {"change_in_formation_energy_meV": [93, 0, -23], "the_same_at_the_conduction_band_meV": [74, 0, -82], "mean_distance_from_Au_to_its_4_nearest_N_Å": [2.118, 2.122, 2.126]}, "charge_0": {"direction": ["[1 0 0]", null, "[0 1 0]"], "change_in_formation_energy_meV": [21, 0, -113], "mean_distance_from_Au_to_its_4_nearest_N_Å": [2.152, 2.157, 2.162]}, "charge_-1": {"change_in_formation_energy_meV": [13, 0, -117], "mean_distance_from_Au_to_its_4_nearest_N_Å": [2.196, 2.2, 2.207]}, "(+1/0)_above_the_valence_band_eV": [0.801, 0.873, 0.783], "(0/-1)_above_the_valence_band_eV": [1.563, 1.572, 1.568]}}, "run_times": ["HSE06 relaxation and search for lower states of the perfect supercell, in the DFT code (300 atoms): 44 s on one H100.", "HSE06 relaxation and search for lower states, in the DFT code, 5 runs (300 atoms): 53 to 76 s each on one H200.", "HSE06 relaxations and searches for lower states under strain of the perfect supercell, in the DFT code, 4 runs (300 atoms): 83 to 145 s each on one H200.", "HSE06 relaxations and searches for lower states under strain, in the DFT code, 3 runs (300 atoms): 291 to 453 s each on one H200.", "DD-r²SCAN relaxation and search for lower states of the perfect supercell, in the DFT code (300 atoms): 58 s on one H200.", "DD-r²SCAN relaxation and search for lower states, in the DFT code, 3 runs (300 atoms): 84 to 117 s each on one H200.", "r²SCAN relaxation and search for lower states of the perfect supercell, in the DFT code (300 atoms): 103 s on 32 vCPUs (AMD EPYC).", "r²SCAN relaxation and search for lower states, in the DFT code, 3 runs (300 atoms): 179 to 828 s each on 32 vCPUs (AMD EPYC, Intel Xeon)."]}